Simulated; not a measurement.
{"subject": "Segregation of Ni to the Σ3 (112)[1-10] symmetric tilt boundary of Rh (fcc)", "series": ["Guests at the Σ3 (112)[1-10] symmetric tilt boundary of Rh (fcc), in which the guest changes", "Ni at the grain boundaries of Rh (fcc), in which the boundary changes", "Ni at the Σ3 (112)[1-10] symmetric tilt boundary of fcc metals, in which the host changes"], "method": "Plane-wave PAW r²SCAN, at a cutoff of 480 eV, with no spin–orbit coupling, zero-point energy or entropy. The periodic cell has 128 sites and one guest for every 0.71 nm² of the boundary, 8.5 Å from its images. Its size is fixed, and its second boundary, whose atoms are held, is 12.6 Å away. The learned potential PET-MAD proposed forms at the boundary from 20 starts. r²SCAN relaxed 6 of those forms, mostly the likeliest to be lowest. The perfect crystal, in a cell of 108 sites, was searched likewise. The starts had the guest both on sites and in holes, and an atom that it replaces goes to the perfect crystal. A guest beside a vacancy wasn't tried, and a large one may lie lower there. Relaxations ran to 0.015 eV/Å, looser than the program's default, on 5 k-points with a Gaussian smearing of 0.25 eV. Each energy is a single point on 33 k-points, at a smearing of 0.15 eV, with a search for lower electronic states, extrapolated to no smearing. In those the program solves a few k-points and interpolates to the rest, which isn't its default, and the search's trials take a coarser mesh. The other cells' meshes are about as dense. The other methods are such single points on r²SCAN's lowest structures, scaled to their own volume of Rh: PBEsol (360 eV, lengths × 0.9943) and RPBE (360 eV, lengths × 1.0142). Neighbours are an element's atoms up to 1.25 times as far as its nearest. A segregation energy is a form's energy less that of the guest's lowest form in the perfect crystal, so a negative one means that the boundary binds it. Whether the guest would dissolve or precipitate isn't tested.", "known_errors": "In our tests on 14 cases in metals, twice the area moved the lowest segregation energy by 0.04 eV on average (6% of the mean size, and at most 0.20 eV), and the change in the work of separation by 0.05 eV on average (5% of the mean size, and at most 0.39 eV). Harder searches on other potentials found a form over 0.05 eV lower, in the bulk or at the boundary, in none of 40 random cases, and on the faces in 1 of 40.", "lab_check": "This sort missed its lab check, of segregation energies in metals. Differences between guests' enthalpies in one metal were off by 0.43 eV, or 139% of their measured size. The median of three of our higher-energy boundaries stood for a polycrystal. Ours is the lowest site's energy at 0 K, while a measurement is made hot, and averages over many sites.", "clean_boundary": {"method": "r²SCAN", "crystal": "fcc", "sigma": 3, "disorientation_deg": 60.0, "energy_J_m2": 0.969, "excess_volume_A": 0.21, "work_of_separation_J_m2": 4.25, "roomiest_hole_radius_A": 2.03, "roomiest_hole_radius_in_the_bulk_A": 1.9, "repeat_in_coincidence_cells": 1, "found_by": "A search of 2,551 trials on interatomic potentials, ranked by the learned PET-MAD, varied the grains' slide, the boundary's number of atoms and its repeat, at the crystal's composition. r²SCAN relaxed the lowest candidates, and this is the lowest of those that ended soundly, or the simplest that ties with it."}, "in_the_perfect_crystal": [{"form": "in place of Rh", "r²SCAN": {"site_without_the_guest": {"neighbours": "12 Rh at a mean 2.69 Å", "Voronoi_volume_A3": 13.7}, "guest_to_neighbours_A": {"Rh": [2.67, 2.67, 2.67, 2.67, 2.67, 2.67, 2.67, 2.67, 2.67, 2.67, 2.67, 2.67]}, "guest_Voronoi_volume_A3": 13.4, "largest_move_of_the_host_A": 0.02, "guest_Bader_charge_e": 0.26, "guest_Hirshfeld_moment_muB": 0.87}, "PBEsol": {"guest_Hirshfeld_moment_muB": 0.0}, "RPBE": {"guest_Hirshfeld_moment_muB": 0.0}}], "at_the_boundary": [{"form": "in place of Rh, 1.4 Å from the plane", "such_places_per_nm2": 11.31, "r²SCAN": {"site_without_the_guest": {"neighbours": "11 Rh at a mean 2.65 Å", "Voronoi_volume_A3": 13.8}, "guest_to_neighbours_A": {"Rh": [2.55, 2.55, 2.61, 2.61, 2.61, 2.61, 2.62, 2.63, 2.63, 2.7, 2.7]}, "guest_Voronoi_volume_A3": 13.3, "largest_move_of_the_host_A": 0.07, "guest_Bader_charge_e": 0.21, "guest_Hirshfeld_moment_muB": 0.67, "segregation_energy_eV": -0.13}, "PBEsol": {"guest_Hirshfeld_moment_muB": 0.0}, "RPBE": {"guest_Hirshfeld_moment_muB": 0.0}}, {"form": "in place of Rh, 3.6 Å from the plane", "such_places_per_nm2": 11.31, "r²SCAN": {"site_without_the_guest": {"neighbours": "12 Rh at a mean 2.69 Å", "Voronoi_volume_A3": 13.7}, "guest_to_neighbours_A": {"Rh": [2.63, 2.63, 2.64, 2.64, 2.64, 2.64, 2.64, 2.69, 2.69, 2.69, 2.69, 2.78]}, "guest_Voronoi_volume_A3": 13.4, "largest_move_of_the_host_A": 0.05, "guest_Bader_charge_e": 0.25, "guest_Hirshfeld_moment_muB": 0.79, "segregation_energy_eV": -0.08}}, {"form": "in place of Rh, 0.5 Å from the plane", "such_places_per_nm2": 11.31, "r²SCAN": {"site_without_the_guest": {"neighbours": "10 Rh at a mean 2.65 Å", "Voronoi_volume_A3": 14.6}, "guest_to_neighbours_A": {"Rh": [2.54, 2.54, 2.61, 2.62, 2.63, 2.63, 2.64, 2.68, 2.68, 2.7]}, "guest_Voronoi_volume_A3": 14.2, "largest_move_of_the_host_A": 0.04, "guest_Bader_charge_e": 0.23, "guest_Hirshfeld_moment_muB": 0.71, "segregation_energy_eV": -0.02}}, {"form": "in place of Rh, 2.8 Å from the plane (the tightest site)", "such_places_per_nm2": 11.31, "r²SCAN": {"site_without_the_guest": {"neighbours": "12 Rh at a mean 2.68 Å", "Voronoi_volume_A3": 13.6}, "guest_to_neighbours_A": {"Rh": [2.61, 2.63, 2.63, 2.63, 2.66, 2.66, 2.68, 2.68, 2.68, 2.68, 2.69, 2.69]}, "guest_Voronoi_volume_A3": 13.3, "largest_move_of_the_host_A": 0.05, "guest_Bader_charge_e": 0.24, "guest_Hirshfeld_moment_muB": 0.77, "segregation_energy_eV": -0.01}}, {"form": "in place of Rh, 2.0 Å from the plane (the roomiest site)", "such_places_per_nm2": 11.31, "r²SCAN": {"site_without_the_guest": {"neighbours": "11 Rh at a mean 2.70 Å", "Voronoi_volume_A3": 14.8}, "guest_to_neighbours_A": {"Rh": [2.64, 2.65, 2.65, 2.67, 2.67, 2.68, 2.68, 2.7, 2.7, 2.71, 2.74]}, "guest_Voronoi_volume_A3": 14.4, "largest_move_of_the_host_A": 0.04, "guest_Bader_charge_e": 0.24, "guest_Hirshfeld_moment_muB": 0.74, "segregation_energy_eV": 0.04}}, {"form": "interstitial, 0.5 Å from the plane", "such_places_per_nm2": 11.31, "r²SCAN": {"nearest_site_of_the_clean_cell_A": 1.99, "guest_to_neighbours_A": {"Rh": [2.24, 2.29, 2.29, 2.35, 2.35, 2.46, 2.46, 2.58]}, "guest_Voronoi_volume_A3": 11.3, "largest_move_of_the_host_A": 0.27, "guest_Bader_charge_e": 0.15, "guest_Hirshfeld_moment_muB": 0.39, "segregation_energy_eV": 1.38}}], "lowest_form": {"segregation_energy_eV": {"r²SCAN": -0.13, "PBEsol": -0.18, "RPBE": -0.14}, "agreement": "The methods agree on the sign. In r²SCAN, PBEsol and RPBE the boundary binds the guest. They span 0.05 eV, or 28% of the largest."}, "cohesion": {"method": "The cell is parted at the weakest cut that was found for the clean boundary (others may be as weak) by 13 Å of vacuum, with a dipole correction, and relaxed. The change in the work of separation is the guest's energy on the faces less that in its lowest form at the boundary (Rice and Wang's measure), so a positive one strengthens it and a negative one embrittles it. This is ideal brittle parting, with no plasticity, and it matters only as far as the guest gathers there. r²SCAN relaxed 4 of the potential's forms on the faces.", "lab_check": "This sort passed its lab check, of the sign of a guest's effect on cohesion in metals. Most of those measurements are loose, and the size of the change is unchecked.", "with_the_guest_in_its_lowest_form_on_or_just_under_either_face": {"form": "in place of Rh, in the outermost plane of a face", "r²SCAN": {"site_without_the_guest": {"neighbours": "7 Rh at a mean 2.64 Å"}, "guest_to_neighbours_A": {"Rh": [2.51, 2.51, 2.56, 2.56, 2.63, 2.68, 2.68]}, "largest_move_of_the_host_A": 0.02, "guest_Bader_charge_e": 0.19, "guest_Hirshfeld_moment_muB": 1.0, "change_in_work_function_eV": -0.06, "segregation_energy_eV": -0.3}, "PBEsol": {"guest_Hirshfeld_moment_muB": 0.0}, "RPBE": {"guest_Hirshfeld_moment_muB": 0.29}, "change_in_work_of_separation_eV_per_guest": {"r²SCAN": -0.17, "PBEsol": -0.14, "RPBE": -0.11}, "at_this_coverage": {"r²SCAN": {"J_m2": -0.04, "percent_of_the_clean_work": -0.9}}, "agreement": "The methods agree on the sign. In r²SCAN, PBEsol and RPBE it lowers the work of separation of the boundary. They span 0.06 eV, or 35% of the largest."}, "with_the_guest_left_where_that_cut_finds_it": {"form": "in place of Rh, 0.7 Å beneath the outermost plane of a face, though open to the vacuum", "r²SCAN": {"site_without_the_guest": {"neighbours": "9 Rh at a mean 2.66 Å"}, "guest_to_neighbours_A": {"Rh": [2.57, 2.57, 2.62, 2.63, 2.63, 2.63, 2.65, 2.67, 2.67]}, "largest_move_of_the_host_A": 0.07, "guest_Bader_charge_e": 0.27, "guest_Hirshfeld_moment_muB": 1.08, "change_in_work_function_eV": -0.06, "segregation_energy_eV": -0.21}, "PBEsol": {"guest_Hirshfeld_moment_muB": 0.0}, "RPBE": {"guest_Hirshfeld_moment_muB": 0.55}, "change_in_work_of_separation_eV_per_guest": {"r²SCAN": -0.09, "PBEsol": 0.03, "RPBE": 0.01}, "at_this_coverage": {"r²SCAN": {"J_m2": -0.02, "percent_of_the_clean_work": -0.5}}, "agreement": "In r²SCAN it lowers the work of this parting, which isn't the easiest. In PBEsol and RPBE the value is within 0.05 eV of zero. They span 0.12 eV, or 133% of the largest."}}, "structure": {"about": "The lowest form at the boundary, relaxed in r²SCAN, in Å, from the guest outwards. The boundary is normal to z.", "cell": [[5.375, 6.583, 0.0], [-5.375, 6.583, 0.0], [0.0, 0.0, 25.238]], "atoms": "Ni 0.00 0.00 0.00; Rh 1.32 1.10 1.89; Rh -1.33 1.10 1.89; Rh 1.34 -0.01 -2.24; Rh -1.34 -0.01 -2.24; Rh 1.33 -2.08 0.84; Rh -1.33 -2.09 0.84; Rh 0.00 -2.20 -1.43; Rh -1.33 2.19 -0.58; Rh 1.33 2.19 -0.58; Rh -2.70 -0.02 0.02; Rh 2.70 -0.02 0.02; Rh 0.00 2.17 -2.94; Rh -2.69 -2.22 -1.42; Rh 2.69 -2.22 -1.42; Rh 1.35 -1.12 3.36; Rh -1.35 -1.12 3.36; Rh 0.00 3.23 2.70; Rh 0.00 -3.33 2.70; Rh 0.00 1.05 4.18; Rh -2.68 2.18 -2.94; Rh 2.69 2.18 -2.94; Rh 0.00 -0.03 -4.56; Rh -1.34 -2.21 -3.76; Rh 1.34 -2.21 -3.76; Rh 0.00 4.37 -1.43; Rh 4.03 1.12 1.91; Rh -1.34 -4.36 -0.57; Rh 1.34 -4.36 -0.57; Rh -4.03 1.12 1.91; Rh -4.03 0.00 -2.26; Rh 4.03 0.00 -2.26; Rh 1.34 4.44 0.85; Rh -1.34 4.44 0.85; Rh -2.69 3.24 2.70; Rh 2.69 3.24 2.70; Rh 2.68 1.05 4.18; Rh -2.68 1.05 4.18; Rh 0.00 -4.40 -2.94; Rh -2.68 -0.02 -4.57; Rh 2.69 -0.02 -4.57; Rh 4.03 -1.11 3.35; Rh -4.03 -1.11 3.35; Rh 0.00 -1.13 5.71; Rh -1.34 2.18 -5.28; Rh 1.34 2.18 -5.28; Rh -1.34 4.37 -3.76; Rh 1.34 4.37 -3.76; Rh -1.35 3.26 5.00; Rh 1.35 3.26 5.00; Rh 1.34 -3.32 5.01; Rh -1.34 -3.32 5.01; Rh -2.69 -1.13 5.71; Rh 2.69 -1.13 5.71; Rh 0.00 -2.21 -6.08; Rh 0.00 6.56 0.03; Rh -1.34 1.06 6.52; Rh 1.34 1.06 6.52; Rh 0.00 -5.53 4.19; Rh -1.34 -4.40 -5.28; Rh 1.34 -4.40 -5.28; Rh -2.69 -2.22 -6.09; Rh 2.69 -2.22 -6.09; Rh -1.34 -0.03 -6.90; Rh 1.34 -0.03 -6.90; Rh 0.00 4.37 -6.08; Rh -4.03 1.06 6.52; Rh 4.03 1.06 6.52; Rh 0.00 2.16 -7.59; Rh 0.00 5.45 5.71; Rh -4.03 -0.03 -6.89; Rh 4.03 -0.03 -6.89; Rh 0.00 6.56 -4.57; Rh 0.00 3.25 7.32; Rh 0.00 -3.33 7.32; Rh -1.34 -1.13 8.04; Rh 1.34 -1.13 8.04; Rh -2.69 2.16 -7.59; Rh 2.69 2.16 -7.59; Rh -2.69 3.25 7.32; Rh 2.69 3.25 7.32; Rh 0.00 -4.42 -7.59; Rh -1.34 -2.22 -8.42; Rh 1.35 -2.22 -8.42; Rh 0.00 1.07 8.85; Rh -4.03 -1.13 8.04; Rh 4.03 -1.13 8.04; Rh 0.00 -0.05 -9.27; Rh -2.69 1.07 8.84; Rh 2.69 1.07 8.85; Rh -1.34 4.37 -8.42; Rh 1.35 4.37 -8.42; Rh -2.69 -0.05 -9.27; Rh 2.69 -0.05 -9.27; Rh -1.34 2.17 -9.89; Rh 1.35 2.17 -9.89; Rh -1.34 3.25 9.66; Rh 1.35 3.25 9.66; Rh -1.34 -3.33 9.66; Rh 1.34 -3.33 9.66; Rh 0.00 -1.14 10.35; Rh 0.00 -5.52 8.84; Rh -2.69 -1.14 10.35; Rh 2.69 -1.14 10.35; Rh -1.34 -4.41 -9.89; Rh 1.35 -4.41 -9.89; Rh 0.00 -2.28 -10.70; Rh -2.69 -2.28 -10.70; Rh 2.69 -2.28 -10.70; Rh -1.34 1.07 11.18; Rh 1.35 1.07 11.18; Rh 0.00 6.53 -9.27; Rh 0.00 4.30 -10.70; Rh 0.00 5.44 10.35; Rh 0.00 1.01 -11.77; Rh -4.03 1.07 11.18; Rh 4.03 1.07 11.18; Rh -2.69 1.01 -11.77; Rh 2.69 1.01 -11.77; Rh 0.00 3.24 12.03; Rh 0.00 -3.34 12.03; Rh -1.34 -1.12 -12.58; Rh 1.35 -1.12 -12.58; Rh -2.69 3.24 12.03; Rh 2.69 3.24 12.03; Rh 0.00 -5.57 -11.77; Rh -4.03 -1.12 -12.58; Rh 4.03 -1.12 -12.58"}, "run_times": ["relaxations with the learned potential PET-MAD, which propose the guest's sites, 3 runs (108 to 128 atoms): 100 to 185 s each on 16 vCPUs (AMD EPYC, Intel Xeon).", "r²SCAN relaxation, 5 runs (108 to 128 atoms): 153 to 1,282 s each on 8 vCPUs (AMD EPYC, Intel Xeon).", "r²SCAN single point, with a search for lower electronic states, in the DFT code (108 atoms): 36 s on one H200.", "r²SCAN single point, with a search for lower electronic states, in the DFT code, 3 runs (108 to 128 atoms): 611 to 2,075 s each on 16 vCPUs (AMD EPYC).", "PBEsol stresses of the perfect crystal, for its lattice, in the DFT code (1 atoms): 6 s on 16 vCPUs (AMD EPYC).", "PBEsol single point, with a search for lower electronic states, in the DFT code (108 atoms): 27 s on one H200.", "PBEsol single point, with a search for lower electronic states, in the DFT code (108 atoms): 264 s on 8 vCPUs (AMD EPYC).", "RPBE stresses of the perfect crystal, for its lattice, in the DFT code (1 atoms): 5 s on 16 vCPUs (AMD EPYC).", "RPBE single point, with a search for lower electronic states, in the DFT code (108 atoms): 28 s on one H200.", "RPBE single point, with a search for lower electronic states, in the DFT code (108 atoms): 424 s on 8 vCPUs (AMD EPYC).", "r²SCAN relaxation, 12 runs (128 to 129 atoms): 291 to 1,824 s each on 16 vCPUs (AMD EPYC, Intel Xeon).", "r²SCAN single point, with a search for lower electronic states, in the DFT code, 9 runs (128 to 129 atoms): 524 to 2,641 s each on 32 vCPUs (AMD EPYC, Intel Xeon).", "PBEsol single point, with a search for lower electronic states, in the DFT code, 2 runs (128 atoms): 377 to 506 s each on 16 vCPUs (Intel Xeon).", "RPBE single point, with a search for lower electronic states, in the DFT code, 2 runs (128 atoms): 380 to 447 s each on 16 vCPUs (AMD EPYC, Intel Xeon).", "PBEsol single point, with a search for lower electronic states, in the DFT code, 3 runs (128 atoms): 27 to 43 s each on one H100.", "RPBE single point, with a search for lower electronic states, in the DFT code, 3 runs (128 atoms): 30 to 52 s each on one H100."]}